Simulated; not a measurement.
{"formula": "Ra2OsO5(OH)", "space_group": "Cm", "property": "Bader charges", "method": {"name": "r²SCAN, with Bader's analysis of the density", "program": "our DFT code", "known_error": "In our tests on over 100 crystals, our DFT code's and VASP's mean charges of an element differed by 0.01 e in the median, and by about 0.3 e at most, in perchlorates, where our DFT code's match a calculation with all the electrons."}, "notes": ["Sites are numbered by element in the order of the structure's list, and are given only where an element's atoms differ by 0.05 e or more.", "A Bader charge is not an oxidation state: in a salt it's usually smaller, and in an alloy it also counts how the atoms share the space.", "Our own script averages the atoms' charges, and gives any maximum of the density on a bond between two like atoms of a non-metal or metalloid to those atoms.", "The values leave out spin–orbit coupling.", "The remaining notes are on the crystal's structure and ground state.", "Nearly all the compounds of Ra from which the hull is built are copies of like elements' compounds, so a missing competing phase is likelier than usual.", "The magnetic orders were compared without spin–orbit coupling, which is strong on Os, and can change which is lowest.", "r²SCAN can choose the wrong magnetic order, or give one to a crystal that really has none."], "caution": "The crystal's structure or ground state is in some doubt; see the notes after the results.", "values": {"mean_charges_e": {"Ra": 1.69, "Os": 2.69, "O": -1.1, "H": 0.56}, "charges_of_unlike_sites_e": {"O1": -1.27, "O2": -1.04, "O3": -1.0, "O4": -1.0, "O5": -1.16}, "mean_basin_volumes_Å3": {"Ra": 26.6, "Os": 9.5, "O": 14.9, "H": 2.7}}, "structure": {"cell": {"a": 8.192, "b": 9.224, "c": 5.617, "beta": 133.07}, "sites": [["Ra", "4b", 0, 0.2374, 0], ["Os", "2a", 0.5005, 0, 0.5011], ["O", "2a", 0.1921, 0, 0.4102], ["O", "2a", 0.2818, 0, 0.0585], ["O", "2a", 0.6238, 0, 0.9148], ["O", "2a", 0.7449, 0, 0.5556], ["O", "4b", 0.4959, 0.2068, 0.4991], ["H", "2a", 0.1996, 0, 0.5897]], "relaxed_in": "r²SCAN", "starting_structure": "a guess, made by putting other elements into another crystal's structure, with its cell estimated from like compounds, by learned potentials and a fit to DFT's volumes"}, "ground_state": {"method": "r²SCAN", "program": "our DFT code", "energy_above_hull_meV_per_atom": 0, "magnetic_order": "antiferromagnetic"}, "notes_on_the_results": {"notes": ["The remaining notes are on the crystal's structure and ground state.", "Without a U, the gap in r²SCAN of a compound with moments on an open d shell can be several times too narrow."]}, "run_times": {"this_property": ["Our DFT code, r²SCAN single point with Bader charges (20 atoms, 288 k-points, spin-polarised): 1.7 min on 16 vCPUs (Intel Xeon)."]}}